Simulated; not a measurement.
{"material": "Pnnm RuP₂(101) on Cmcm SnSe(010)", "family": "junctions of semiconductors and insulators", "design": {"substrate": "SnSe Cmcm", "film": "RuP2", "fit": 1}, "method": "One abrupt interface between two stoichiometric slabs in vacuum, at 0 K, with the film strained to the substrate. Indices are on the axes of each space group's standard setting. Each crystal was relaxed beforehand in r²SCAN+rVV10 in VASP. The learned potential PET-MAD ranked its faces and endings, and with D3 chose the arrangement, and but for magnetic metals and some other magnets set the film's thinning and inner displacements and each slab's far face, which DFT holds as they are. r²SCAN+rVV10 in our DFT code (PAW, 480 eV, dipole correction) relaxed up to 6 Å on each side of the interface, and the same atoms of each slab alone, for up to three pairs of endings. The values are those of the pair with the highest work of separation less the cost of its two cuts, which is the potential's less what the bare slabs gain in DFT. Band edges are those of the unstrained bulk crystals in HSE06, plus any spin–orbit shift from r²SCAN in VASP, lined up by the atoms' potentials in each slab's middle, and followed to the interface along any field there.", "check_against_measurements": {"summary": "The valence offsets were compared with published measurements on 103 pairs, whatever face was measured, and the conduction offsets on 40, many of them derived from measured gaps. They were 0.91 and 0.93 eV off (root mean square). Half of the valence offsets were within 0.38 eV, but 19 missed by over 1 eV, and the worst by 3.9 eV. Sorted afterwards, those with a face that is said to be made neutral by a partly filled plane, or with a warning of a field, did no better than predicting no change, and those with a gap of over 6 eV were about 1.2 eV off. The work and the dipole are unchecked. About a fifth of the library was added after this comparison: most of its magnets, ordered alloys and semimetals, every crystal of over 24 atoms, and those with Pr, Nd or a noble gas.", "properties": {"valence offset": {"bar": "missed, with a mean error in a change of 0.92 eV, against a bar of 0.35 and 1.76 for predicting no change", "least_change_taken_as_resolved": "0.95 eV"}, "conduction offset": {"bar": "missed, with a mean error in a change of 0.70 eV, against a bar of 0.35 and 1.42 for predicting no change", "least_change_taken_as_resolved": "0.95 eV"}}}, "known_limit": "Our DFT code often warns that a k-mesh, which is shifted off Γ, lacks the crystal's symmetry. For 107 bulk crystals with that warning, the HSE06 gaps were within 0.1 eV of VASP's. Its effect on the slabs is untested.", "warnings": ["Nothing tests how far the two crystals would react in time, or whether this interface could be grown. Other faces, endings or oxygen contents can give very different values."], "caution": "Some of these results are doubtful; see the notes after them.", "substrate": {"formula": "SnSe", "space_group": "Cmcm", "lattice_lengths_A": [4.255, 11.738, 4.228], "face": "(010)", "cells_in_the_ending": 1, "outer_planes_before_relaxing": "SnSe, SnSe at 2.8 Å", "on_the_relaxed_bare_face": "each element's outermost atom lies at a depth of 0.0 Å for Sn and 0.3 Å for Se", "hse06_gap_eV": 0.49, "r2scan_rvv10_gap_without_spin_orbit_coupling_eV": 0.32, "spin_orbit_coupling_included": true, "bare_ionisation_energy_eV": 4.45, "bare_electron_affinity_eV": 3.96}, "film": {"formula": "RuP2", "space_group": "Pnnm", "lattice_lengths_A": [5.105, 5.891, 2.889], "face": "(101)", "cells_in_the_ending": 1, "outer_planes_before_relaxing": "P₂, Ru₂ at 0.4 Å, P₂ at 0.8 Å, P₂ at 2.5 Å", "on_the_relaxed_bare_face": "each element's outermost atom lies at a depth of 0.0 Å for P and 0.3 Å for Ru", "note": "The lattice lengths are the unstrained crystal's, and the bare levels the strained film's.", "hse06_gap_eV": 1.05, "r2scan_rvv10_gap_without_spin_orbit_coupling_eV": 0.61, "spin_orbit_coupling_included": true, "bare_ionisation_energy_eV": 5.58, "bare_electron_affinity_eV": 4.54}, "fit": "1 cell of RuP₂(101) on 2 of SnSe(010), with [010] along [101], in 36.0 Å² and 86 atoms; the film is strained by +2.4% and +1.7% in the plane and −0.4% along its normal", "values": {"valence_offset_eV": -0.37, "conduction_offset_eV": 0.18, "work_of_separation_J_per_m2": 1.33, "shortest_distance_across_A": 2.66, "interface_dipole_eV": 0.76, "alignment": "straddling (type I), with the lower conduction edge in SnSe and the higher valence edge in SnSe"}, "standard_errors": {}, "definitions": {"valence_offset_eV": "The film's valence edge less the substrate's.", "conduction_offset_eV": "The film's conduction edge less the substrate's.", "work_of_separation_J_per_m2": "The energy to part the interface into two relaxed slabs, with the film still strained.", "shortest_distance_across_A": "The shortest distance between an atom of the substrate and one of the film.", "interface_dipole_eV": "How far joining raises the film's levels against the substrate's, from where a common vacuum level puts them."}, "search": ["the learned potential PET-MAD, with D3's dispersion, relaxed 32 placings, and has a work of separation of 1.36 J/m² for this one", "SnSe ends, before relaxing and in one cell of its face, in SnSe, SnSe at 2.8 Å", "RuP₂ ends, before relaxing and in one cell of its face, in P₂, Ru₂ at 0.4 Å, P₂ at 0.8 Å, P₂ at 2.5 Å"], "other_endings": [], "bonding": "shortest distance across 2.66 Å (Ru–Sn, the film's atom first); contacts within 1.17 times their covalent radii and 0.7 Å of both atoms' shortest: Ru–Sn 5.6 per nm² at 2.66–2.67 Å", "structure": {"cell_A": [[4.228, 4.255, 0.0], [-4.228, 4.255, 0.0], [0.0, 0.0, 57.6]], "symbols": "Sn Se Se Sn Sn Se Se Sn Sn Se Se Sn Sn Se Se Sn Sn Se Se Sn Sn Se Se Sn Sn Se Se Sn Sn Se Se Sn P P Ru Ru P P P P Ru Ru P P P P Ru Ru P P P P Ru Ru P P P P Ru Ru P P P P Ru Ru P P P P Ru Ru P P P P Ru Ru P P P P Ru Ru P P", "substrate_atoms": 32, "positions_from_the_learned_potential_A": [[-3.31, 4.09, 7.04], [-1.04, 6.31, 7.28], [-3.16, 4.18, 9.74], [-1.21, 6.19, 9.99], [1.06, 2.13, 12.97], [-1.06, 4.26, 13.22], [1.06, 2.13, 15.68], [-1.06, 4.26, 15.93], [-3.17, 4.26, 18.84], [-1.06, 6.38, 19.09], [-3.17, 4.26, 21.55], [-1.06, 6.38, 21.8], [1.24, 2.13, 24.63], [3.12, 4.28, 25.09], [1.02, 2.13, 27.38], [-0.73, 4.22, 27.77], [0.92, 4.09, 7.04], [-1.04, 2.06, 7.28], [1.07, 4.18, 9.74], [-1.21, 1.94, 9.99], [1.06, 6.38, 12.97], [3.17, 4.26, 13.22], [1.06, 6.38, 15.68], [3.17, 4.26, 15.93], [1.06, 4.26, 18.84], [-1.06, 2.13, 19.09], [1.06, 4.26, 21.55], [-1.06, 2.13, 21.8], [1.26, 6.4, 24.64], [-1.11, 4.29, 25.09], [1.02, 6.39, 27.38], [3.19, 3.92, 27.77], [0.61, 3.65, 50.56], [-0.51, 6.78, 50.56], [2.68, 4.6, 50.2], [-1.45, 4.7, 50.2], [0.61, 1.45, 50.08], [1.69, 6.78, 50.07], [-0.43, 4.64, 48.21], [2.74, 3.58, 48.2], [1.68, 5.72, 47.79], [-2.56, 5.71, 47.79], [-0.45, 2.51, 47.42], [0.64, 7.85, 47.41], [-1.47, 5.7, 45.72], [1.7, 4.62, 45.72], [0.64, 6.76, 45.32], [0.64, 2.5, 45.32], [-1.48, 3.56, 44.92], [3.81, 4.64, 44.91], [1.74, 2.47, 43.21], [0.67, 5.65, 43.22], [-0.39, 7.79, 42.81], [-0.38, 3.53, 42.81], [-2.51, 4.6, 42.41], [2.78, 5.67, 42.4], [0.71, 3.51, 40.7], [-0.35, 6.68, 40.71], [2.82, 4.56, 40.31], [-1.41, 4.56, 40.31], [0.7, 1.37, 39.91], [1.76, 6.7, 39.9], [-0.32, 4.54, 38.2], [2.85, 3.46, 38.21], [1.79, 5.6, 37.8], [-2.44, 5.6, 37.8], [-0.33, 2.41, 37.4], [0.73, 7.74, 37.39], [-1.34, 5.57, 35.69], [1.83, 4.49, 35.7], [0.77, 6.63, 35.29], [0.77, 2.37, 35.3], [-1.36, 3.44, 34.9], [3.93, 4.51, 34.89], [1.87, 2.36, 33.21], [0.78, 5.52, 33.21], [-0.26, 7.66, 32.81], [-0.25, 3.42, 32.81], [-2.38, 4.5, 32.41], [2.89, 5.54, 32.41], [0.89, 3.36, 30.67], [-0.21, 6.51, 30.67], [3.04, 4.45, 30.36], [-1.28, 4.35, 30.36], [0.9, 1.18, 30.12], [1.96, 6.51, 30.11]], "relaxed_positions_A": [[-3.31, 4.09, 7.04], [-1.04, 6.31, 7.28], [-3.16, 4.18, 9.74], [-1.21, 6.19, 9.99], [1.06, 2.13, 12.97], [-1.06, 4.26, 13.22], [1.06, 2.13, 15.68], [-1.06, 4.26, 15.93], [-3.17, 4.26, 18.84], [-1.06, 6.38, 19.09], [-3.17, 4.26, 21.55], [-1.06, 6.38, 21.8], [1.27, 2.02, 24.66], [3.15, 4.26, 25.09], [1.0, 2.08, 27.46], [-0.78, 4.22, 27.79], [0.92, 4.09, 7.04], [-1.04, 2.06, 7.28], [1.07, 4.18, 9.74], [-1.21, 1.94, 9.99], [1.06, 6.38, 12.97], [3.17, 4.26, 13.22], [1.06, 6.38, 15.68], [3.17, 4.26, 15.93], [1.06, 4.26, 18.84], [-1.06, 2.13, 19.09], [1.06, 4.26, 21.55], [-1.06, 2.13, 21.8], [1.36, 6.42, 24.68], [-1.07, 4.28, 25.05], [1.1, 6.42, 27.49], [3.18, 3.92, 27.8], [0.64, 3.64, 50.62], [-0.48, 6.77, 50.61], [2.71, 4.58, 50.25], [-1.41, 4.69, 50.25], [0.65, 1.44, 50.14], [1.72, 6.77, 50.13], [-0.4, 4.63, 48.26], [2.77, 3.56, 48.26], [1.72, 5.71, 47.84], [-2.53, 5.69, 47.84], [-0.41, 2.49, 47.47], [0.67, 7.83, 47.47], [-1.43, 5.68, 45.77], [1.73, 4.6, 45.78], [0.67, 6.74, 45.37], [0.67, 2.49, 45.37], [-1.45, 3.55, 44.97], [3.84, 4.63, 44.96], [1.77, 2.46, 43.26], [0.71, 5.63, 43.27], [-0.35, 7.77, 42.87], [-0.35, 3.52, 42.87], [-2.47, 4.58, 42.47], [2.81, 5.66, 42.46], [0.74, 3.49, 40.76], [-0.32, 6.67, 40.77], [2.85, 4.55, 40.36], [-1.38, 4.55, 40.36], [0.73, 1.36, 39.96], [1.79, 6.69, 39.95], [-0.28, 4.52, 38.25], [2.88, 3.44, 38.26], [1.82, 5.58, 37.85], [-2.4, 5.58, 37.86], [-0.3, 2.39, 37.46], [0.76, 7.72, 37.45], [-1.31, 5.56, 35.75], [1.86, 4.48, 35.75], [0.8, 6.62, 35.35], [0.8, 2.36, 35.35], [-1.32, 3.43, 34.95], [3.97, 4.5, 34.94], [1.9, 2.33, 33.25], [0.82, 5.51, 33.25], [-0.23, 7.64, 32.85], [-0.21, 3.4, 32.85], [-2.35, 4.45, 32.47], [2.95, 5.54, 32.46], [0.86, 3.44, 30.7], [-0.26, 6.57, 30.7], [3.01, 4.49, 30.39], [-1.31, 4.41, 30.4], [0.88, 1.27, 30.04], [1.9, 6.57, 30.04]], "largest_force_eV_per_A": 0.07}, "notes_on_the_results": {"warnings": ["The slab of RuP₂ carries a field, by which its levels are put 0.25 eV lower at the interface than in its middle. The values are less sure for that.", "Alone, the slab of RuP₂ has states deep in its gap, as a face that isn't fully reconstructed does. Its bare levels, the dipole and the work may therefore be far from a real surface's, and so may the line-up where the crystals hardly bond."]}, "run_times": ["structure search with the learned potential PET-MAD and D3 (86 atoms): 110 s on 16 vCPUs (Intel Xeon).", "r²SCAN+rVV10 potentials and edges of a bulk crystal in our DFT code, 2 runs (4 to 6 atoms): 6 s each on 16 vCPUs (AMD EPYC).", "HSE06 band edges of a bulk crystal in our DFT code, 2 runs (4 to 6 atoms): 5 to 9 s each on 16 vCPUs (AMD EPYC).", "r²SCAN+rVV10 relaxation of a slab in our DFT code, 3 runs (32 to 86 atoms): 88 to 1,787 s each on 16 vCPUs (Intel Xeon).", "r²SCAN+rVV10 single point of a slab in our DFT code, 3 runs (32 to 86 atoms): 20 to 189 s each on 16 vCPUs (AMD EPYC, Intel Xeon)."]}